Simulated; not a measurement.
{"series": "Paramagnetic defects on a site of B in cubic BN, at the charge -1", "what_changes": "what is there (a small v is a vacancy)", "about": "These values are gathered from the members' own records, and the series may have further members that aren't given here. A pair of members is compared in the methods that have both. The methods disagree on it if two put it in opposite orders, each by more than any stated margin, and it's otherwise too close to tell if one is within that margin. Signs are counted likewise. A percentage is null where the mean size is within the margin. Agreement between methods doesn't show that they're right.", "quantities": [{"quantity": "the principal hyperfine coupling of ¹¹B, for the shell and along the axis where it's largest in HSE06, in MHz", "methods_and_checks": ["These are calculated by DFT in VASP, in HSE06, a dielectric-dependent PBE0, r²SCAN and PBEsol, all at HSE06's static structure, with no spin–orbit coupling. Even in the hybrids, a small isotropic part can be off by tens of per cent or more for that reason, as each record's tests on radicals show. Each cell has one k-point. For the same spin density a coupling goes as 1/S. Against measured couplings, HSE06's median error in size was 7% for nuclei other than transition-metal guests' own, which passed our check, and 39% for those, which missed it: d³ and d⁵ ions were too small, and the d⁷ and d⁸ ions of Co, Ni and Cu too large."], "members": [{"member": "Co_B, S = 3/2", "HSE06": 2.79, "DD-PBE0": 2.79, "r²SCAN": 2.35, "PBEsol": 2.66}, {"member": "Cr_B, S = 2", "note": "a core term was replaced from the other methods", "HSE06": 6.18, "DD-PBE0": 6.17, "r²SCAN": 6.44, "PBEsol": 5.92}, {"member": "Cu_B, S = 1/2", "note": "averaged over more symmetry than its spin has in this cell; the PAW file's error in its metal's a is large", "HSE06": -4.16, "DD-PBE0": -4.13, "r²SCAN": -5.35, "PBEsol": -3.62}, {"member": "Fe_B, S = 2", "HSE06": 5.23, "DD-PBE0": 5.26, "r²SCAN": 5.25}, {"member": "Mn_B, S = 5/2", "HSE06": 4.75, "DD-PBE0": 4.76, "r²SCAN": 4.84, "PBEsol": 4.88}, {"member": "N_B, S = 1/2", "HSE06": -16.8, "DD-PBE0": -16.5, "r²SCAN": -18.4, "PBEsol": -13.0}, {"member": "Ni_B, S = 1", "note": "the PAW file's error in its metal's a is large", "HSE06": 6.53, "DD-PBE0": 6.5, "r²SCAN": 6.41, "PBEsol": 5.73}, {"member": "Ti_B, S = 1", "note": "the PAW file's error in its metal's a is large", "HSE06": 9.2, "DD-PBE0": 9.19, "r²SCAN": 8.77}, {"member": "V_B, S = 3/2", "HSE06": 7.31, "r²SCAN": 7.83, "PBEsol": 6.94}, {"member": "v_B, S = 1"}]}, {"quantity": "the principal hyperfine coupling of ¹⁴N, for the shell and along the axis where it's largest in HSE06, in MHz", "methods_and_checks": ["These are calculated by DFT in VASP, in HSE06, a dielectric-dependent PBE0, r²SCAN and PBEsol, all at HSE06's static structure, with no spin–orbit coupling. Even in the hybrids, a small isotropic part can be off by tens of per cent or more for that reason, as each record's tests on radicals show. Each cell has one k-point. For the same spin density a coupling goes as 1/S. Against measured couplings, HSE06's median error in size was 7% for nuclei other than transition-metal guests' own, which passed our check, and 39% for those, which missed it: d³ and d⁵ ions were too small, and the d⁷ and d⁸ ions of Co, Ni and Cu too large."], "members": [{"member": "Co_B, S = 3/2", "HSE06": 4.92, "DD-PBE0": 4.98, "r²SCAN": 6.49, "PBEsol": 5.32}, {"member": "Cr_B, S = 2", "note": "a core term was replaced from the other methods", "HSE06": -3.08, "DD-PBE0": -3.05, "r²SCAN": -2.47, "PBEsol": -2.87}, {"member": "Cu_B, S = 1/2", "note": "averaged over more symmetry than its spin has in this cell; the PAW file's error in its metal's a is large", "HSE06": 15.9, "DD-PBE0": 15.9, "r²SCAN": 18.5, "PBEsol": 15.2}, {"member": "Fe_B, S = 2", "HSE06": 2.52, "DD-PBE0": 2.56, "r²SCAN": 3.76}, {"member": "Mn_B, S = 5/2", "HSE06": -1.38, "DD-PBE0": -1.39, "r²SCAN": -0.8, "PBEsol": -1.78}, {"member": "N_B, S = 1/2", "HSE06": 331.0, "DD-PBE0": 330.0, "r²SCAN": 335.0, "PBEsol": 315.0}, {"member": "Ni_B, S = 1", "note": "the PAW file's error in its metal's a is large", "HSE06": 12.1, "DD-PBE0": 12.3, "r²SCAN": 14.5, "PBEsol": 13.6}, {"member": "Ti_B, S = 1", "note": "the PAW file's error in its metal's a is large", "HSE06": -3.15, "DD-PBE0": -3.09, "r²SCAN": -1.97}, {"member": "V_B, S = 3/2", "HSE06": 4.52, "DD-PBE0": 4.62, "r²SCAN": 5.12, "PBEsol": 5.56}, {"member": "v_B, S = 1"}]}]}